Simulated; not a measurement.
{"material": "Pnnm RuP₂(010) on P-3m1 SnSe₂(0001)", "family": "junctions of semiconductors and insulators", "design": {"substrate": "SnSe2", "film": "RuP2", "fit": 1}, "method": "One abrupt interface between two stoichiometric slabs in vacuum, at 0 K, with the film strained to the substrate. Indices are on the axes of each space group's standard setting. Each crystal was relaxed beforehand in r²SCAN+rVV10 in VASP. The learned potential PET-MAD ranked its faces and endings, and with D3 chose the arrangement, and but for magnetic metals and some other magnets set the film's thinning and inner displacements and each slab's far face, which DFT holds as they are. r²SCAN+rVV10 in our DFT code (PAW, 480 eV, dipole correction) relaxed up to 6 Å on each side of the interface, and the same atoms of each slab alone, for up to three pairs of endings. The values are those of the pair with the highest work of separation less the cost of its two cuts, which is the potential's less what the bare slabs gain in DFT. Band edges are those of the unstrained bulk crystals in HSE06, plus any spin–orbit shift from r²SCAN in VASP, lined up by the atoms' potentials in each slab's middle, and followed to the interface along any field there.", "check_against_measurements": {"summary": "The valence offsets were compared with published measurements on 103 pairs, whatever face was measured, and the conduction offsets on 40, many of them derived from measured gaps. They were 0.91 and 0.93 eV off (root mean square). Half of the valence offsets were within 0.38 eV, but 19 missed by over 1 eV, and the worst by 3.9 eV. Sorted afterwards, those with a face that is said to be made neutral by a partly filled plane, or with a warning of a field, did no better than predicting no change, and those with a gap of over 6 eV were about 1.2 eV off. The work and the dipole are unchecked. About a fifth of the library was added after this comparison: most of its magnets, ordered alloys and semimetals, every crystal of over 24 atoms, and those with Pr, Nd or a noble gas.", "properties": {"valence offset": {"bar": "missed, with a mean error in a change of 0.92 eV, against a bar of 0.35 and 1.76 for predicting no change", "least_change_taken_as_resolved": "0.95 eV"}, "conduction offset": {"bar": "missed, with a mean error in a change of 0.70 eV, against a bar of 0.35 and 1.42 for predicting no change", "least_change_taken_as_resolved": "0.95 eV"}}}, "warnings": ["Nothing tests how far the two crystals would react in time, or whether this interface could be grown. Other faces, endings or oxygen contents can give very different values."], "caution": "Some of these results are doubtful; see the notes after them.", "substrate": {"formula": "SnSe2", "space_group": "P-3m1", "lattice_lengths_A": [3.835, 3.835, 6.22], "face": "(0001)", "cells_in_the_ending": 1, "outer_planes_before_relaxing": "Se, Sn at 1.6 Å", "on_the_relaxed_bare_face": "each element's outermost atom lies at a depth of 0.0 Å for Se and 1.6 Å for Sn", "hse06_gap_eV": 1.27, "r2scan_rvv10_gap_without_spin_orbit_coupling_eV": 0.89, "spin_orbit_coupling_included": true, "bare_ionisation_energy_eV": 6.46, "bare_electron_affinity_eV": 5.19}, "film": {"formula": "RuP2", "space_group": "Pnnm", "lattice_lengths_A": [5.105, 5.891, 2.889], "face": "(010)", "cells_in_the_ending": 1, "outer_planes_before_relaxing": "P, Ru at 0.7 Å, P at 1.5 Å, P at 2.9 Å", "on_the_relaxed_bare_face": "each element's outermost atom lies at a depth of 0.0 Å for P and 0.9 Å for Ru", "note": "The lattice lengths are the unstrained crystal's, and the bare levels the strained film's.", "hse06_gap_eV": 1.05, "r2scan_rvv10_gap_without_spin_orbit_coupling_eV": 0.61, "spin_orbit_coupling_included": true, "bare_ionisation_energy_eV": 6.23, "bare_electron_affinity_eV": 5.18}, "fit": "6 cells of RuP₂(010) on 7 of SnSe₂(0001), with [103] along [5-4-10], in 89.1 Å² and 228 atoms; the film is strained by +1.4% and −0.6% in the plane and +0.2% along its normal", "values": {"valence_offset_eV": 0.12, "conduction_offset_eV": -0.1, "work_of_separation_J_per_m2": 0.59, "shortest_distance_across_A": 2.25, "interface_dipole_eV": -0.11, "alignment": "between types I and II, as the two conduction edges are nearly level"}, "standard_errors": {}, "definitions": {"valence_offset_eV": "The film's valence edge less the substrate's.", "conduction_offset_eV": "The film's conduction edge less the substrate's.", "work_of_separation_J_per_m2": "The energy to part the interface into two relaxed slabs, with the film still strained.", "shortest_distance_across_A": "The shortest distance between an atom of the substrate and one of the film.", "interface_dipole_eV": "How far joining raises the film's levels against the substrate's, from where a common vacuum level puts them."}, "search": ["the learned potential PET-MAD, with D3's dispersion, relaxed 32 placings, and has a work of separation of 0.72 J/m² for this one", "SnSe₂ ends, before relaxing and in one cell of its face, in Se, Sn at 1.6 Å", "RuP₂ ends, before relaxing and in one cell of its face, in P, Ru at 0.7 Å, P at 1.5 Å, P at 2.9 Å"], "other_endings": [], "bonding": "shortest distance across 2.25 Å (P–Se, the film's atom first); contacts within 1.17 times their covalent radii and 0.7 Å of both atoms' shortest: P–Se 2.2 per nm² at 2.25–2.29 Å, Ru–Se 6.7 per nm² at 2.67–3.09 Å", "structure": {"cell_A": [[-1.917, 9.962, 0.0], [-7.669, -6.642, 0.0], [0.0, 0.0, 60.48]], "symbols": "Se Sn Se Se Sn Se Se Sn Se Se Sn Se Se Sn Se Se Sn Se Se Sn Se Se Sn Se Se Sn Se Se Sn Se Se Sn Se Se Sn Se Se Sn Se Se Sn Se Se Sn Se Se Sn Se Se Sn Se Se Sn Se Se Sn Se Se Sn Se Se Sn Se Se Sn Se Se Sn Se Se Sn Se Se Sn Se Se Sn Se Se Sn Se Se Sn Se P Ru P P Ru P P Ru P P Ru P P Ru P P Ru P P Ru P P Ru P P Ru P P Ru P P Ru P P Ru P P Ru P P Ru P P Ru P P Ru P P Ru P P Ru P P Ru P P Ru P P Ru P P Ru P P Ru P P Ru P P Ru P P Ru P P Ru P P Ru P P Ru P P Ru P P Ru P P Ru P P Ru P P Ru P P Ru P P Ru P P Ru P P Ru P P Ru P P Ru P P Ru P P Ru P P Ru P P Ru P P Ru P P Ru P P Ru P P Ru P", "substrate_atoms": 84, "positions_from_the_learned_potential_A": [[-3.83, -2.21, 7.39], [-5.74, -3.32, 8.95], [-5.75, -1.1, 10.53], [-3.83, -2.21, 13.56], [-5.75, -3.32, 15.14], [-5.75, -1.11, 16.71], [-3.83, -2.21, 19.78], [-5.75, -3.32, 21.36], [-5.75, -1.11, 22.93], [-3.85, -2.09, 25.85], [-5.67, -3.36, 27.56], [-5.66, -0.96, 29.51], [-5.74, 1.11, 7.39], [-7.66, 0.0, 8.95], [-7.66, 2.22, 10.53], [-5.75, 1.11, 13.56], [-7.67, 0.0, 15.14], [-7.67, 2.21, 16.71], [-5.75, 1.11, 19.78], [-7.67, 0.0, 21.36], [-7.67, 2.21, 22.93], [-5.69, 1.23, 26.0], [-7.57, -0.01, 27.44], [-7.98, 2.01, 29.38], [-1.91, 1.11, 7.39], [-3.83, 0.0, 8.95], [-3.83, 2.22, 10.53], [-1.92, 1.11, 13.56], [-3.83, 0.0, 15.14], [-3.83, 2.21, 16.71], [-1.92, 1.11, 19.78], [-3.83, 0.0, 21.36], [-3.83, 2.21, 22.93], [-1.92, 1.04, 25.78], [-3.8, 0.06, 27.49], [-3.6, 2.19, 29.13], [-3.83, 4.43, 7.39], [-5.74, 3.32, 8.95], [-5.75, 5.54, 10.53], [-3.83, 4.43, 13.56], [-5.75, 3.32, 15.14], [-5.75, 5.53, 16.71], [-3.83, 4.43, 19.78], [-5.75, 3.32, 21.36], [-5.75, 5.53, 22.93], [-3.93, 4.43, 25.87], [-5.78, 3.41, 27.68], [-5.42, 5.9, 29.75], [-7.66, 4.43, 7.39], [-9.58, 3.32, 8.95], [-7.66, -4.42, 10.53], [-7.67, 4.43, 13.56], [0.0, 0.0, 15.14], [-7.67, -4.43, 16.71], [-7.67, 4.43, 19.78], [0.0, 0.0, 21.36], [-7.67, -4.43, 22.93], [-7.67, 4.43, 25.82], [-9.5, 3.19, 27.17], [-7.86, -4.49, 29.05], [-7.66, -2.21, 7.39], [-1.91, 3.32, 8.95], [-1.91, 5.54, 10.53], [-7.67, -2.21, 13.56], [-1.92, 3.32, 15.14], [-1.92, 5.53, 16.71], [-7.67, -2.21, 19.78], [-1.92, 3.32, 21.36], [-1.92, 5.53, 22.93], [-7.57, -2.25, 25.92], [-1.95, 3.26, 27.18], [-2.08, 5.26, 28.98], [-1.91, 7.75, 7.39], [-3.83, 6.64, 8.95], [-1.91, -1.1, 10.53], [-1.92, 7.75, 13.56], [-3.83, 6.64, 15.14], [-1.92, -1.11, 16.71], [-1.92, 7.75, 19.78], [-3.83, 6.64, 21.36], [-1.92, -1.11, 22.93], [-1.86, 7.61, 25.79], [-3.9, 6.73, 27.34], [-1.68, -0.89, 29.04], [-6.74, -1.1, 53.09], [-4.49, -1.1, 52.31], [-4.16, 1.13, 51.64], [-5.1, -1.62, 50.21], [-3.51, 1.69, 49.44], [-3.84, -0.53, 48.72], [-6.71, -1.09, 47.25], [-4.46, -1.07, 46.51], [-4.13, 1.15, 45.77], [-5.09, -1.62, 44.3], [-3.51, 1.69, 43.56], [-3.84, -0.53, 42.81], [-6.71, -1.09, 41.35], [-4.46, -1.07, 40.61], [-4.13, 1.15, 39.87], [-5.09, -1.62, 38.4], [-3.51, 1.69, 37.66], [-3.84, -0.53, 36.91], [-6.72, -1.09, 35.45], [-4.46, -1.08, 34.74], [-4.14, 1.15, 33.94], [-5.13, -1.69, 32.65], [-3.61, 1.65, 31.75], [-4.02, -0.56, 31.22], [-2.9, 2.22, 53.09], [-0.66, 2.22, 52.31], [-7.99, -2.19, 51.64], [-1.26, 1.7, 50.21], [-7.34, -1.63, 49.44], [-7.67, -3.85, 48.72], [-2.88, 2.23, 47.25], [-0.63, 2.25, 46.51], [-7.97, -2.17, 45.77], [-1.25, 1.7, 44.3], [-7.34, -1.63, 43.56], [-7.68, -3.85, 42.81], [-2.88, 2.23, 41.35], [-0.63, 2.25, 40.61], [-7.97, -2.17, 39.87], [-1.25, 1.7, 38.4], [-7.34, -1.63, 37.66], [-7.68, -3.85, 36.91], [-2.89, 2.23, 35.43], [-0.64, 2.24, 34.67], [-7.96, -2.17, 33.95], [-1.32, 1.63, 32.46], [-7.31, -1.65, 31.83], [-7.61, -3.87, 31.17], [-4.82, -3.32, 53.09], [-4.49, 6.65, 52.31], [-2.24, -1.08, 51.64], [-5.1, 6.13, 50.21], [-1.59, -0.52, 49.44], [-3.84, 7.22, 48.72], [-4.8, -3.3, 47.25], [-4.46, 6.67, 46.51], [-2.21, -1.06, 45.77], [-5.09, 6.13, 44.3], [-1.59, -0.52, 43.56], [-3.84, 7.22, 42.81], [-4.8, -3.3, 41.35], [-4.46, 6.67, 40.61], [-2.21, -1.06, 39.87], [-5.09, 6.13, 38.4], [-1.59, -0.52, 37.66], [-3.84, 7.22, 36.91], [-4.8, -3.3, 35.47], [-4.46, 6.66, 34.77], [-2.24, -1.07, 33.94], [-5.13, 6.05, 32.71], [-1.73, -0.64, 31.73], [-3.92, 7.06, 31.28], [-0.98, 0.0, 53.09], [-8.32, 3.33, 52.31], [-6.07, -4.4, 51.64], [-8.93, 2.81, 50.21], [-5.42, -3.84, 49.44], [-7.67, 3.9, 48.72], [-0.96, 0.02, 47.25], [-8.3, 3.35, 46.51], [-6.05, -4.38, 45.77], [-8.92, 2.81, 44.3], [-5.42, -3.84, 43.56], [-7.68, 3.9, 42.81], [-0.96, 0.02, 41.35], [-8.3, 3.35, 40.61], [-6.05, -4.38, 39.87], [-8.92, 2.81, 38.4], [-5.42, -3.84, 37.66], [-7.68, 3.9, 36.91], [-0.98, 0.02, 35.43], [-8.33, 3.35, 34.72], [-6.05, -4.39, 33.97], [-9.03, 2.8, 32.55], [-5.39, -3.9, 31.87], [-7.72, 3.82, 31.15], [-4.82, 4.43, 53.09], [-2.57, 4.44, 52.31], [-2.24, 6.67, 51.64], [-3.18, 3.91, 50.21], [-1.59, 7.22, 49.44], [-1.92, 5.0, 48.72], [-4.8, 4.45, 47.25], [-2.55, 4.46, 46.51], [-2.21, 6.69, 45.77], [-3.17, 3.92, 44.3], [-1.59, 7.22, 43.56], [-1.92, 5.0, 42.81], [-4.8, 4.45, 41.35], [-2.55, 4.46, 40.61], [-2.21, 6.69, 39.87], [-3.17, 3.92, 38.4], [-1.59, 7.22, 37.66], [-1.92, 5.0, 36.91], [-4.79, 4.43, 35.46], [-2.54, 4.46, 34.68], [-2.21, 6.69, 33.96], [-3.22, 3.86, 32.48], [-1.63, 7.21, 31.84], [-1.86, 5.0, 31.18], [-8.65, 1.11, 53.09], [-6.41, 1.12, 52.31], [-6.07, 3.34, 51.64], [-7.01, 0.59, 50.21], [-5.42, 3.9, 49.44], [-5.75, 1.68, 48.72], [-8.63, 1.13, 47.25], [-6.38, 1.14, 46.51], [-6.05, 3.37, 45.77], [-7.01, 0.6, 44.3], [-5.42, 3.9, 43.56], [-5.76, 1.68, 42.81], [-8.63, 1.13, 41.35], [-6.38, 1.14, 40.61], [-6.05, 3.37, 39.87], [-7.01, 0.6, 38.4], [-5.42, 3.9, 37.66], [-5.76, 1.68, 36.91], [-8.64, 1.13, 35.45], [-6.39, 1.14, 34.73], [-6.05, 3.35, 33.97], [-7.06, 0.6, 32.57], [-5.49, 3.9, 31.86], [-5.9, 1.72, 31.11]], "relaxed_positions_A": [[-3.83, -2.21, 7.39], [-5.74, -3.32, 8.95], [-5.75, -1.1, 10.53], [-3.83, -2.21, 13.56], [-5.75, -3.32, 15.14], [-5.75, -1.11, 16.71], [-3.83, -2.21, 19.78], [-5.75, -3.32, 21.36], [-5.75, -1.11, 22.93], [-4.09, -2.27, 26.03], [-5.83, -3.39, 27.81], [-5.94, -1.14, 29.42], [-5.74, 1.11, 7.39], [-7.66, 0.0, 8.95], [-7.66, 2.22, 10.53], [-5.75, 1.11, 13.56], [-7.67, 0.0, 15.14], [-7.67, 2.21, 16.71], [-5.75, 1.11, 19.78], [-7.67, 0.0, 21.36], [-7.67, 2.21, 22.93], [-5.97, 1.05, 26.17], [-7.82, -0.11, 27.75], [-8.18, 1.91, 29.46], [-1.91, 1.11, 7.39], [-3.83, 0.0, 8.95], [-3.83, 2.22, 10.53], [-1.92, 1.11, 13.56], [-3.83, 0.0, 15.14], [-3.83, 2.21, 16.71], [-1.92, 1.11, 19.78], [-3.83, 0.0, 21.36], [-3.83, 2.21, 22.93], [-2.12, 0.97, 25.81], [-3.98, -0.02, 27.56], [-3.64, 2.17, 29.23], [-3.83, 4.43, 7.39], [-5.74, 3.32, 8.95], [-5.75, 5.54, 10.53], [-3.83, 4.43, 13.56], [-5.75, 3.32, 15.14], [-5.75, 5.53, 16.71], [-3.83, 4.43, 19.78], [-5.75, 3.32, 21.36], [-5.75, 5.53, 22.93], [-4.1, 4.35, 26.06], [-5.96, 3.27, 27.86], [-5.73, 5.81, 29.56], [-7.66, 4.43, 7.39], [-9.58, 3.32, 8.95], [-7.66, -4.42, 10.53], [-7.67, 4.43, 13.56], [0.0, 0.0, 15.14], [-7.67, -4.43, 16.71], [-7.67, 4.43, 19.78], [0.0, 0.0, 21.36], [-7.67, -4.43, 22.93], [-7.81, 4.45, 26.08], [-9.71, 3.1, 27.22], [-7.8, -4.58, 29.27], [-7.66, -2.21, 7.39], [-1.91, 3.32, 8.95], [-1.91, 5.54, 10.53], [-7.67, -2.21, 13.56], [-1.92, 3.32, 15.14], [-1.92, 5.53, 16.71], [-7.67, -2.21, 19.78], [-1.92, 3.32, 21.36], [-1.92, 5.53, 22.93], [-7.73, -2.3, 26.13], [-2.1, 3.17, 27.31], [-2.18, 5.24, 29.18], [-1.91, 7.75, 7.39], [-3.83, 6.64, 8.95], [-1.91, -1.1, 10.53], [-1.92, 7.75, 13.56], [-3.83, 6.64, 15.14], [-1.92, -1.11, 16.71], [-1.92, 7.75, 19.78], [-3.83, 6.64, 21.36], [-1.92, -1.11, 22.93], [-1.98, 7.51, 25.88], [-4.03, 6.66, 27.46], [-1.87, -0.96, 29.09], [-6.41, -0.96, 53.22], [-4.16, -0.96, 52.44], [-3.83, 1.27, 51.77], [-4.77, -1.48, 50.34], [-3.18, 1.83, 49.56], [-3.51, -0.39, 48.85], [-6.38, -0.95, 47.38], [-4.13, -0.93, 46.64], [-3.8, 1.29, 45.89], [-4.76, -1.48, 44.43], [-3.18, 1.83, 43.69], [-3.51, -0.39, 42.94], [-6.38, -0.95, 41.48], [-4.13, -0.93, 40.74], [-3.8, 1.29, 39.99], [-4.76, -1.48, 38.53], [-3.18, 1.83, 37.79], [-3.51, -0.39, 37.04], [-6.38, -0.96, 35.58], [-4.13, -0.94, 34.86], [-3.82, 1.3, 34.09], [-4.74, -1.55, 32.69], [-3.27, 1.79, 31.96], [-3.57, -0.44, 31.24], [-2.57, 2.36, 53.22], [-0.32, 2.36, 52.44], [-7.66, -2.05, 51.77], [-0.93, 1.84, 50.34], [-7.01, -1.49, 49.56], [-7.34, -3.71, 48.85], [-2.55, 2.37, 47.38], [-0.3, 2.39, 46.64], [-7.64, -2.03, 45.89], [-0.92, 1.84, 44.43], [-7.01, -1.49, 43.69], [-7.35, -3.71, 42.94], [-2.55, 2.37, 41.48], [-0.3, 2.39, 40.74], [-7.64, -2.03, 39.99], [-0.92, 1.84, 38.53], [-7.01, -1.49, 37.79], [-7.35, -3.71, 37.04], [-2.55, 2.4, 35.58], [-0.31, 2.39, 34.84], [-7.59, -2.06, 34.04], [-1.01, 1.8, 32.68], [-6.85, -1.7, 31.87], [-7.29, -3.82, 31.33], [-4.49, -3.18, 53.22], [-4.16, 6.79, 52.44], [-1.91, -0.94, 51.77], [-4.77, 6.27, 50.34], [-1.26, -0.38, 49.56], [-3.51, 7.36, 48.85], [-4.47, -3.16, 47.38], [-4.13, 6.81, 46.64], [-1.88, -0.92, 45.89], [-4.76, 6.27, 44.43], [-1.26, -0.38, 43.69], [-3.51, 7.36, 42.94], [-4.47, -3.16, 41.48], [-4.13, 6.81, 40.74], [-1.88, -0.92, 39.99], [-4.76, 6.27, 38.53], [-1.26, -0.38, 37.79], [-3.51, 7.36, 37.04], [-4.46, -3.15, 35.6], [-4.14, 6.8, 34.87], [-1.89, -0.9, 34.12], [-4.78, 6.21, 32.73], [-1.38, -0.38, 32.03], [-3.61, 7.33, 31.25], [-0.65, 0.14, 53.22], [-7.99, 3.47, 52.44], [-5.74, -4.26, 51.77], [-8.6, 2.95, 50.34], [-5.09, -3.7, 49.56], [-7.34, 4.04, 48.85], [-0.63, 0.16, 47.38], [-7.97, 3.49, 46.64], [-5.72, -4.24, 45.89], [-8.59, 2.95, 44.43], [-5.09, -3.7, 43.69], [-7.35, 4.04, 42.94], [-0.63, 0.16, 41.48], [-7.97, 3.49, 40.74], [-5.72, -4.24, 39.99], [-8.59, 2.95, 38.53], [-5.09, -3.7, 37.79], [-7.35, 4.04, 37.04], [-0.62, 0.17, 35.6], [-7.96, 3.51, 34.86], [-5.7, -4.25, 34.11], [-8.65, 2.99, 32.7], [-5.05, -3.82, 31.99], [-7.39, 3.96, 31.21], [-4.49, 4.57, 53.22], [-2.24, 4.58, 52.44], [-1.91, 6.81, 51.77], [-2.85, 4.05, 50.34], [-1.26, 7.37, 49.56], [-1.59, 5.15, 48.85], [-4.47, 4.59, 47.38], [-2.22, 4.6, 46.64], [-1.88, 6.83, 45.89], [-2.84, 4.06, 44.43], [-1.26, 7.37, 43.69], [-1.59, 5.14, 42.94], [-4.47, 4.59, 41.48], [-2.22, 4.6, 40.74], [-1.88, 6.83, 39.99], [-2.84, 4.06, 38.53], [-1.26, 7.37, 37.79], [-1.59, 5.14, 37.04], [-4.44, 4.58, 35.58], [-2.18, 4.63, 34.79], [-1.9, 6.88, 34.06], [-2.86, 4.05, 32.59], [-1.46, 7.56, 31.94], [-1.45, 5.3, 31.35], [-8.32, 1.25, 53.22], [-6.08, 1.26, 52.44], [-5.74, 3.49, 51.77], [-6.68, 0.73, 50.34], [-5.09, 4.04, 49.56], [-5.42, 1.82, 48.85], [-8.3, 1.27, 47.38], [-6.05, 1.28, 46.64], [-5.72, 3.51, 45.89], [-6.68, 0.74, 44.43], [-5.09, 4.04, 43.69], [-5.43, 1.82, 42.94], [-8.3, 1.27, 41.48], [-6.05, 1.28, 40.74], [-5.72, 3.51, 39.99], [-6.68, 0.74, 38.53], [-5.09, 4.04, 37.79], [-5.43, 1.82, 37.04], [-8.31, 1.28, 35.58], [-6.08, 1.25, 34.85], [-5.71, 3.47, 34.09], [-6.81, 0.62, 32.63], [-5.16, 3.98, 31.98], [-5.54, 1.75, 31.24]], "largest_force_eV_per_A": 0.053}, "notes_on_the_results": {"warnings": ["The joined cell has next to no gap in r²SCAN, so the offsets depend on how the states there are filled."]}, "run_times": ["structure search with the learned potential PET-MAD and D3 (228 atoms): 302 s on 16 vCPUs (AMD EPYC).", "r²SCAN+rVV10 potentials and edges of a bulk crystal in our DFT code, 2 runs (3 to 6 atoms): 5 to 6 s each on 16 vCPUs (AMD EPYC, Intel Xeon).", "HSE06 band edges of a bulk crystal in our DFT code, 2 runs (3 to 6 atoms): 5 to 6 s each on 16 vCPUs (AMD EPYC).", "r²SCAN+rVV10 relaxation of a slab in our DFT code, 3 runs (84 to 228 atoms): 66 to 2,710 s each on 16 vCPUs (AMD EPYC).", "r²SCAN+rVV10 single point of a slab in our DFT code (228 atoms): 515 s on 60 vCPUs (Intel Xeon).", "r²SCAN+rVV10 single point of a slab in our DFT code, 2 runs (84 to 144 atoms): 168 to 256 s each on 16 vCPUs (Intel Xeon)."]}